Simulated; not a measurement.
{"reaction": "Rh(acac) + N2H4 → Rh(acac)(NH2)2", "what": "Oxidative addition in the gas: the metal inserts into the N–NH2 bond of N2H4.", "abbreviations": {"acac": "acetylacetonate, C5H7O2"}, "about": "One reaction of two uncharged molecules in the gas. The first is a precursor for atomic layer or chemical vapour deposition, a fragment of one or the product of its earlier exchanges, and the other a co-reactant, etchant, by-product or radical that it may meet. Such reactions run where doses overlap, and are only analogues of those on a surface. The reaction was listed by rule, so the same pair may react faster in another way, and its molecules may never have been made. Each is taken as a monomer, though some, such as BH3 and many of Al's, dimerise. Formulas show which atoms are joined, and no multiple bonds.", "method": {"program": "PySCF 2.15.1, in Gaussian basis sets with density fitting. Elements beyond Kr have scalar-relativistic core potentials, and lighter ones no relativity.", "search": "The learned potential OrbMol-v2 searched each molecule's shapes, conformers and spins. It sought the path from random guesses with the bonds half made, and by drawing the free molecules together, and followed each saddle down on both sides. Isomers of one complex are taken to interconvert freely.", "structures": "The lowest few forms of each molecule and the lowest path's saddles were relaxed in ωB97X-D3(BJ), in def2-TZVP with def2-SVP on C and H. So were that path's intermediates, and the reactants' complex and the deepest one where the potential binds them by over 34 kJ/mol, in one whole spin. That functional also gave the harmonic vibrations (by finite differences), the dipoles, the Mayer bond orders and the Hirshfeld charges, whose free atoms are spherical, spin-restricted Hartree–Fock ones.", "energies": "Single points on those structures in def2-TZVPD, with no counterpoise correction. ωB97M-V is the main method, and each molecule has the spin that is lowest in it. Open shells are unrestricted, and so is a singlet saddle, pair's complex or molecule with a partly filled d shell, where ωB97X-D3(BJ) finds that lower. Those states were tested for stability only in that functional, from which the others start. The d⁰ molecules of Cr, Ru and Os were tested too, unless a doubt says otherwise, but are taken as open shells only where all four functionals prefer that by 8 kJ/mol or more, since exact exchange favours it. Other singlet molecules are restricted and untested. r²SCAN has no exact exchange, and usually puts barriers too low. Spin–orbit coupling is left out, but for the levels of free O, OH and halogen atoms, which are from separate first-order PBE0 runs in our DFT code.", "thermal_terms": "Ideal gases at 1 bar, of rigid rotors with unscaled harmonic vibrations, each in one conformer. The entropy of modes under about 100 cm⁻¹ is damped by Grimme's formula. All the methods share these terms.", "rates": "Transition-state theory from the free reactants over each saddle, with Eckart's tunnelling. That is in series with their meeting, as hard spheres 5 Å across, and with the products' parting, by detailed balance with such a meeting (or for a single product, with its falling apart at kT/h). They're forward rates, in the limit of high pressure, with any complex in a steady state. An error of 10 kJ/mol changes one eightfold at 300 °C. The shared entropies' error can be tenfold too, and isn't in the spread."}, "known_errors": ["Against measurements on small molecules, ωB97M-V missed three of our five marks. Its reaction enthalpies are off by 7 kJ/mol on average (8%) in 27 cases with no transition metal, which passed, and by 20 (24%) in 14 with one, which missed. Its 16 rates of abstraction are off threefold on average, which passed. Its 12 other rates are off twentyfold, and their changes between like cases by 106%, which missed. The worst are its only two of transition metals: Ti(NMe2)4 with NH3 is ten million times too slow, for no known reason, and Fe(CO)4 with H2, which changes spin, 20,000 times too fast. Its 20 activation energies are off by 7 kJ/mol (42%), which missed. In that order CCSD(T), which lacks that Ti case, is off by 6%, 16%, elevenfold, eightfold and 21%. Four more cases have no calculated rate. Nearly all the rates are of silanes and germanes, and none is of Mo, W, Ru, Rh or Ir, nor of an exchange between centres, a silylation, an addition to an oxo or a transfer of O.", "In 47 random cases with a rate, most of them small, a separate search from other random starts gave one over ten times higher in 1 (2%), by 300,000 times, and over ten times lower in 2.", "DFT refines only the potential's lowest saddle for a stage, unless that fails. "], "molecules": {"Rh(acac)": {"spin": "triplet", "other_spins_over_it_kJ_mol": {"singlet, as one determinant that mixes spins (⟨S²⟩ is 0.48 in ωB97M-V), so the pure spin's gap can be twice this": {"ωB97M-V": 2.5, "PW6B95-D3(BJ)": -4.1, "PBE0-D3(BJ)": 1.7, "r²SCAN-D4": -6.0}}, "charges_e": ["Rh +0.36"], "dipole_D": 0.15, "symmetry_number": 2}, "N2H4": {"spin": "singlet", "reacting_bonds": ["N–N 1.42 Å, order 1.08"], "charges_e": ["N -0.23"], "dipole_D": 2.04, "symmetry_number": 2}, "Rh(acac)(NH2)2": {"spin": "triplet", "other_spins_over_it_kJ_mol": {"singlet, as one determinant that mixes spins (⟨S²⟩ is 1.00 in ωB97M-V), so the pure spin's gap can be twice this": {"ωB97M-V": 21.2, "PW6B95-D3(BJ)": 17.6, "PBE0-D3(BJ)": 18.3, "r²SCAN-D4": 17.4}}, "reacting_bonds": ["Rh–N 1.88 Å, order 1.13"], "charges_e": ["Rh +0.42"], "dipole_D": 1.07, "symmetry_number": 2}}, "the_parted_bond_in_the_product": "N–N 2.71 Å, order 0.00", "reaction_enthalpy_at_298_K_kJ_mol": {"ωB97M-V": -234.4, "PW6B95-D3(BJ)": -250.2, "PBE0-D3(BJ)": -256.7, "r²SCAN-D4": -326.6, "range": "92.2 kJ/mol, 35% of their mean size", "signs": "agree"}, "of_which_zero_point_kJ_mol": -2.4, "reaction_entropy_at_298_K_J_mol_K": -175.7, "ωB97M-V_reaction_free_energy_at_1_bar_kJ_mol": {"100 °C": -168.8, "200 °C": -151.6, "300 °C": -134.9, "400 °C": -118.6}, "paths": [{"whole_spin": "triplet", "tries": 208, "path": "The lowest found. A lower one may exist.", "stages": [{"saddle_between": "the reactants' complex and the product, by descents on the potential, whose saddle is like this one", "imaginary_mode_cm-1": "979i", "enthalpy_over_the_free_reactants_at_298_K_kJ_mol": {"ωB97M-V": 20.1, "PW6B95-D3(BJ)": 5.0, "PBE0-D3(BJ)": 2.5, "r²SCAN-D4": -48.0, "range": "68.1 kJ/mol, 360% of their mean size", "signs": "differ"}, "of_which_zero_point_kJ_mol": -4.1, "entropy_at_298_K_J_mol_K": -162.4, "parting": ["N–N 1.82 Å, order 0.66"], "forming": ["Rh–N 1.99 Å, order 0.65", "Rh–N 2.11 Å, order 0.58"], "charge_on_the_first_reactants_atoms_e": -0.1, "spin_on_them": 1.47, "structure_Å": "Rh 0.00 0.00 0.00; C 3.06 1.10 -3.03; H 3.65 1.79 -2.40; H 3.74 0.48 -3.63; H 2.45 1.71 -3.71; C 2.14 0.28 -2.14; O 1.37 0.96 -1.40; C 2.22 -1.13 -2.23; H 2.94 -1.53 -2.94; C 1.45 -2.09 -1.54; C 1.68 -3.55 -1.84; H 0.74 -4.00 -2.18; H 2.46 -3.71 -2.60; H 1.98 -4.07 -0.91; O 0.55 -1.87 -0.66; N -0.48 1.78 0.74; H -0.02 2.61 0.36; H -1.13 2.03 1.47; N 0.81 0.93 1.71; H 1.60 1.57 1.61; H 0.44 0.95 2.65"}], "lowest_complexes_found": [{"what": "the reactants' complex", "enthalpy_over_the_free_reactants_at_298_K_kJ_mol": {"ωB97M-V": -119.8, "PW6B95-D3(BJ)": -116.6, "PBE0-D3(BJ)": -122.6, "r²SCAN-D4": -137.1, "range": "20.5 kJ/mol, 17% of their mean size", "signs": "agree"}, "entropy_at_298_K_J_mol_K": -157.6, "parting": ["N–N 1.44 Å, order 1.06"], "forming": ["Rh–N 2.97 Å, order 0.02", "Rh–N 2.16 Å, order 0.45"], "charge_on_the_first_reactants_atoms_e": -0.15, "spin_on_them": 1.97}]}], "rates": {"°C": [100, 200, 300, 400], "log10_rate_constant_cm3_per_molecule_and_s": {"ωB97M-V": [-17.5, -16.9, -16.4, -16.0], "PW6B95-D3(BJ)": [-15.5, -15.2, -15.0, -14.8], "PBE0-D3(BJ)": [-15.2, -15.0, -14.8, -14.7], "r²SCAN-D4": [-9.4, -9.7, -10.3, -10.8], "range": [8.1, 7.2, 6.1, 5.2]}, "ωB97M-V_log10_chance_per_collision": [-8.1, -7.5, -7.1, -6.7], "ωB97M-V_limited_at_300_°C_by": "a saddle", "ωB97M-V_tunnelling_factor_at_the_highest_saddle": [1.8, 1.4, 1.3, 1.2]}, "doubts": ["A single product has to lose its energy in collisions, so at a reactor's low pressure the rate can be far lower, or the product may fall apart in another way.", "Some of these results are doubtful; see the notes after them."], "notes_on_the_results": {"doubts": ["Rh(acac) is lower as a singlet in PW6B95-D3(BJ) (4 kJ/mol) and r²SCAN-D4 (6 kJ/mol), but every method's values are for the triplet."]}, "run_times": ["search over shapes, conformers and spins, with the learned potential OrbMol-v2, 3 runs (6 to 21 atoms): 16 to 216 s each on 4 vCPUs (AMD EPYC, Intel Xeon).", "ωB97X-D3(BJ) relaxations and vibrations, and single points in four functionals, in PySCF, 2 runs (15 to 21 atoms): 2,084 to 8,827 s each on 8 vCPUs (AMD EPYC).", "ωB97X-D3(BJ) relaxations and vibrations, and single points in four functionals, in PySCF (6 atoms): 35 s on 4 vCPUs (AMD EPYC).", "search for a reaction's path, with the learned potential OrbMol-v2, 2 runs (21 atoms): 762 to 1,395 s each on 16 vCPUs (AMD EPYC, Intel Xeon).", "ωB97X-D3(BJ) saddle search and vibrations, and single points in four functionals, in PySCF (21 atoms): 3,733 s on 8 vCPUs (AMD EPYC).", "ωB97X-D3(BJ) relaxation of a complex, its vibrations, and single points in four functionals, in PySCF (21 atoms): 4,116 s on 8 vCPUs (AMD EPYC)."]}